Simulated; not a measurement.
{"formula": "Ga2GeO4", "space_group": "Ama2", "property": "Raman spectrum", "method": {"name": "harmonic modes at Γ, from force constants, Born charges and Raman tensors by perturbation theory in r²SCAN, with Placzek's formula for a powder's areas at 532 nm and 300 K, off resonance", "program": "The DFT code, with our own scripts for the modes, their symmetries and their areas", "known_error": "In our tests on 40 insulators, half of 110 measured Raman lines were met within 1.4%, and nine in ten within 7%; the line of largest area was the one that is measured strongest in 8 of 10 crystals (whose spectra we took from memory), and no efficiency was set against a measured one."}, "notes": ["Strongest means of largest area. Widths aren't calculated, and a narrow line may stand taller.", "Only a few kinds of bond are examined in naming a mode's motion, so it may also stretch others.", "Stability away from Γ wasn't calculated.", "The remaining notes are on the crystal's structure and ground state.", "The gap in r²SCAN is typically 20 to 30% too narrow, by our tests."], "caution": "Some of these results are doubtful; see the notes after them.", "values": {"lines_allowed_by_symmetry": 39, "strongest_line_cm-1": 132, "strongest_line_percent_of_area": 20, "strongest_line_efficiency_1e-9_per_cm_per_sr": 120, "total_efficiency_1e-9_per_cm_per_sr": 580, "lines": [{"frequency_cm-1": 36, "symmetry": "B1", "area_percent_of_strongest": null, "kinetic_energy_and_motion": "Ga 57%, O 37%"}, {"frequency_cm-1": 92, "symmetry": "B2", "area_percent_of_strongest": 58, "kinetic_energy_and_motion": "O 56%, Ge 30%"}, {"frequency_cm-1": 118, "symmetry": "A2", "area_percent_of_strongest": 4, "kinetic_energy_and_motion": "Ga 69%, O 29%"}, {"frequency_cm-1": 126, "symmetry": "B2", "area_percent_of_strongest": 6, "kinetic_energy_and_motion": "Ge 44%, Ga 31%, O 24%"}, {"frequency_cm-1": 129, "symmetry": "B1", "area_percent_of_strongest": 50, "kinetic_energy_and_motion": "O 68%, Ge 24%"}, {"frequency_cm-1": 132, "symmetry": "A1", "area_percent_of_strongest": 100, "kinetic_energy_and_motion": "Ge 70%, O 20%"}, {"frequency_cm-1": 150, "symmetry": "A2", "area_percent_of_strongest": 22, "kinetic_energy_and_motion": "Ga 54%, Ge 35%"}, {"frequency_cm-1": 159, "symmetry": "A2", "area_percent_of_strongest": 5, "kinetic_energy_and_motion": "O 51%, Ga 34%"}, {"frequency_cm-1": 188, "symmetry": "B2", "area_percent_of_strongest": "<1", "kinetic_energy_and_motion": "Ge 41%, Ga 31%, O 27%"}, {"frequency_cm-1": 196, "symmetry": "A2", "area_percent_of_strongest": 18, "kinetic_energy_and_motion": "O 51%, Ge 36%"}, {"frequency_cm-1": 196, "symmetry": "A1", "area_percent_of_strongest": 2, "kinetic_energy_and_motion": "Ge 56%, Ga 24%, O 20%"}, {"frequency_cm-1": 198, "symmetry": "A1", "area_percent_of_strongest": 22, "kinetic_energy_and_motion": "Ga 53%, O 42%"}, {"frequency_cm-1": 213, "symmetry": "B1", "area_percent_of_strongest": 2, "kinetic_energy_and_motion": "Ga 52%, Ge 33%"}, {"frequency_cm-1": 234, "symmetry": "A2", "area_percent_of_strongest": "<1", "kinetic_energy_and_motion": "Ga 54%, O 37%"}, {"frequency_cm-1": 237, "symmetry": "B1", "area_percent_of_strongest": 2, "kinetic_energy_and_motion": "O 80%, Ga 18%"}, {"frequency_cm-1": 244, "symmetry": "B2", "area_percent_of_strongest": 1, "kinetic_energy_and_motion": "Ga 47%, O 39%"}, {"frequency_cm-1": 253, "symmetry": "A1", "area_percent_of_strongest": 21, "kinetic_energy_and_motion": "Ga 63%, O 32%"}, {"frequency_cm-1": 281, "symmetry": "A1", "area_percent_of_strongest": 1, "kinetic_energy_and_motion": "O 77%"}, {"frequency_cm-1": 284, "symmetry": "B1", "area_percent_of_strongest": "<1", "kinetic_energy_and_motion": "Ga 82%"}, {"frequency_cm-1": 290, "symmetry": "B2", "area_percent_of_strongest": "<1", "kinetic_energy_and_motion": "O 52%, Ga 37%"}, {"frequency_cm-1": 314, "symmetry": "B2", "area_percent_of_strongest": "<1", "kinetic_energy_and_motion": "O 58%, Ga 31%"}, {"frequency_cm-1": 374, "symmetry": "A1", "area_percent_of_strongest": 82, "kinetic_energy_and_motion": "O 70%, Ga 19%"}, {"frequency_cm-1": 401, "symmetry": "B2", "area_percent_of_strongest": 2, "kinetic_energy_and_motion": "O 59%, Ga 29%"}, {"frequency_cm-1": 408, "symmetry": "A2", "area_percent_of_strongest": 5, "kinetic_energy_and_motion": "O 51%, Ga 49%"}, {"frequency_cm-1": 422, "symmetry": "A1", "area_percent_of_strongest": 33, "kinetic_energy_and_motion": "O 50%, Ga 47%"}, {"frequency_cm-1": 490, "symmetry": "A1", "area_percent_of_strongest": 2, "kinetic_energy_and_motion": "O 81%"}, {"frequency_cm-1": 506, "symmetry": "B1", "area_percent_of_strongest": "<1", "kinetic_energy_and_motion": "O 85%; stretches Ga–O"}, {"frequency_cm-1": 506, "symmetry": "B2", "area_percent_of_strongest": 2, "kinetic_energy_and_motion": "O 88%"}, {"frequency_cm-1": 522, "symmetry": "A2", "area_percent_of_strongest": 10, "kinetic_energy_and_motion": "O 87%; stretches Ga–O"}, {"frequency_cm-1": 587, "symmetry": "A1", "area_percent_of_strongest": 24, "kinetic_energy_and_motion": "O 94%"}, {"frequency_cm-1": 617, "symmetry": "B2", "area_percent_of_strongest": 1, "kinetic_energy_and_motion": "O 87%; stretches Ga–O"}, {"frequency_cm-1": 625, "symmetry": "A2", "area_percent_of_strongest": "<1", "kinetic_energy_and_motion": "O 90%; stretches Ga–O"}, {"frequency_cm-1": 625, "symmetry": "B1", "area_percent_of_strongest": 2, "kinetic_energy_and_motion": "O 94%; stretches Ga–O"}, {"frequency_cm-1": 667, "symmetry": "A1", "area_percent_of_strongest": 3, "kinetic_energy_and_motion": "O 91%; stretches Ga–O"}, {"frequency_cm-1": 672, "symmetry": "B1", "area_percent_of_strongest": 1, "kinetic_energy_and_motion": "O 94%; stretches Ga–O"}, {"frequency_cm-1": 684, "symmetry": "B2", "area_percent_of_strongest": "<1", "kinetic_energy_and_motion": "O 94%; stretches Ga–O"}, {"frequency_cm-1": 706, "symmetry": "A2", "area_percent_of_strongest": 4, "kinetic_energy_and_motion": "O 93%; stretches Ga–O"}, {"frequency_cm-1": 869, "symmetry": "B1", "area_percent_of_strongest": "<1", "kinetic_energy_and_motion": "O 93%; stretches Ga–O"}, {"frequency_cm-1": 874, "symmetry": "B2", "area_percent_of_strongest": "<1", "kinetic_energy_and_motion": "O 93%; stretches Ga–O"}], "optical_modes_by_where_symmetry_allows_them": {"Raman": "9A2", "Raman and infrared": "10A1 + 9B1 + 11B2"}, "mean_electronic_permittivity": 3.55}, "structure": {"cell": {"a": 8.284, "b": 9.78, "c": 5.077}, "sites": [["Ga", "8c", 0.0505, 0.1667, 0], ["Ge", "4b", 0.25, 0.0807, 0.4879], ["O", "4a", 0, 0, 0.1148], ["O", "4b", 0.25, 0.1902, 0.1768], ["O", "8c", 0.0786, 0.1971, 0.6438]], "relaxed_in": "r²SCAN", "starting_structure": "a guess, made by putting other elements into another crystal's structure, and relaxing or resizing it with learned potentials"}, "ground_state": {"method": "r²SCAN", "program": "dft", "energy_above_hull_meV_per_atom": 124, "magnetic_order": "none"}, "notes_on_the_results": {"notes": ["Its lines under 50 cm⁻¹ aren't counted among the strongest, in the shares or in the efficiencies. They lie close to the laser's own line, and their areas go nearly as the inverse square of an unsure frequency. As calculated, and in percent of the strongest line above 50 cm⁻¹, the area is under 1 at 36 cm⁻¹.", "The line at 374 cm⁻¹ is 82% as strong as the strongest, so a small error could make them change places.", "In the vibration at 132 cm⁻¹, with the largest move of an atom taken as 0.1 Å, the first-order changes of length include 0.00 to +0.05 Å for Ge–O (1.91 to 1.98 Å long, and changing most at 1.98).", "For the three strongest lines above 50 cm⁻¹, the sites with at least 15% of the kinetic energy are: Ge (70%) in the A1 line at 132 cm⁻¹; O2 (56%) and Ga (19%) in the A1 line at 374 cm⁻¹; O1 (41%) and Ge (30%) in the B2 line at 92 cm⁻¹. An element's sites are numbered in the structure's order.", "Polar modes are given at their transverse frequencies, with only the Raman area that is scattered within about 15 cm⁻¹ of those. Their longitudinal and oblique waves scatter at other frequencies, up to 916 cm⁻¹, and are left out of the lines, the total and the shares."]}, "run_times": {"this_property": ["r²SCAN DFPT Γ-point phonons, permittivity and Born charges with their ground state (14 atoms, 48 k-points, further k-points of its own for the field's response): 24 s on 16 vCPUs (AMD EPYC).", "r²SCAN DFPT Raman tensors and χ⁽²⁾ with their ground state (14 atoms, 18 k-points, 75-point k-mesh for the density and further k-points of its own for the field's response): 38 s on 16 vCPUs (AMD EPYC).", "Together these used 17 vCPU-minutes."]}}